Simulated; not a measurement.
{"formula": "TaNi2", "space_group": "I4/mmm", "property": "Bader charges", "method": {"name": "r²SCAN, with Bader's analysis of the density", "program": "our DFT code", "known_error": "In our tests on over 100 crystals, our DFT code's and VASP's mean charges of an element differed by 0.01 e in the median, and by about 0.3 e at most, in perchlorates, where our DFT code's match a calculation with all the electrons."}, "notes": ["A Bader charge is not an oxidation state: in a salt it's usually smaller, and in an alloy it also counts how the atoms share the space.", "Our own script averages the atoms' charges, and gives any maximum of the density on a bond between two like atoms of a non-metal or metalloid to those atoms.", "Electrons between the atoms, as in an electride, count as an atom's unless the density has a maximum there.", "The values leave out spin–orbit coupling."], "values": {"mean_charges_e": {"Ta": 1.28, "Ni": -0.64}, "mean_basin_volumes_Å3": {"Ta": 13.1, "Ni": 12.8}}, "structure": {"cell": {"a": 3.145, "c": 7.827}, "sites": [["Ta", "2a", 0, 0, 0], ["Ni", "4e", 0, 0, 0.3336]], "relaxed_in": "r²SCAN", "starting_structure": "a guess, made by putting other elements into a known structure and scaling its cell"}, "ground_state": {"method": "r²SCAN", "program": "our DFT code", "energy_above_hull_meV_per_atom": 4, "magnetic_order": "none"}, "notes_on_the_results": {"notes": ["The remaining notes are on the crystal's structure and ground state.", "The crystal's relaxation began in space group Immm with 3 atoms in the primitive cell, and ended within 0.03 Å of the higher symmetry of space group I4/mmm."]}, "run_times": {"this_property": ["Our DFT code, r²SCAN single point with Bader charges (3 atoms, 5,400 k-points): 25 s on 4 vCPUs (Intel Xeon)."]}}